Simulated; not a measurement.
{"material": "Fd-3m Si(100) on Pnma Sr₂Si(100)", "family": "junctions of semiconductors and insulators", "design": {"substrate": "Sr2Si", "film": "Si", "fit": 1}, "method": "One abrupt interface between two stoichiometric slabs in vacuum, at 0 K, with the film strained to the substrate. Indices are on the axes of each space group's standard setting. Each crystal was relaxed beforehand in r²SCAN+rVV10 in VASP. The learned potential PET-MAD ranked its faces and endings, and with D3 chose the arrangement, and but for magnetic metals and some other magnets set the film's thinning and inner displacements and each slab's far face, which DFT holds as they are. r²SCAN+rVV10 in our DFT code (PAW, 480 eV, dipole correction) relaxed up to 6 Å on each side of the interface, and the same atoms of each slab alone, for up to three pairs of endings. The values are those of the pair with the highest work of separation less the cost of its two cuts, which is the potential's less what the bare slabs gain in DFT. Band edges are those of the unstrained bulk crystals in HSE06, plus any spin–orbit shift from r²SCAN in VASP, lined up by the atoms' potentials in each slab's middle, and followed to the interface along any field there.", "check_against_measurements": {"summary": "The valence offsets were compared with published measurements on 103 pairs, whatever face was measured, and the conduction offsets on 40, many of them derived from measured gaps. They were 0.91 and 0.93 eV off (root mean square). Half of the valence offsets were within 0.38 eV, but 19 missed by over 1 eV, and the worst by 3.9 eV. Sorted afterwards, those with a face that is said to be made neutral by a partly filled plane, or with a warning of a field, did no better than predicting no change, and those with a gap of over 6 eV were about 1.2 eV off. The work and the dipole are unchecked. About a fifth of the library was added after this comparison: most of its magnets, ordered alloys and semimetals, every crystal of over 24 atoms, and those with Pr, Nd or a noble gas.", "properties": {"valence offset": {"bar": "missed, with a mean error in a change of 0.92 eV, against a bar of 0.35 and 1.76 for predicting no change", "least_change_taken_as_resolved": "0.95 eV"}, "conduction offset": {"bar": "missed, with a mean error in a change of 0.70 eV, against a bar of 0.35 and 1.42 for predicting no change", "least_change_taken_as_resolved": "0.95 eV"}}}, "known_limit": "Our DFT code often warns that a k-mesh, which is shifted off Γ, lacks the crystal's symmetry. For 107 bulk crystals with that warning, the HSE06 gaps were within 0.1 eV of VASP's. Its effect on the slabs is untested.", "warnings": ["Nothing tests how far the two crystals would react in time, or whether this interface could be grown. Other faces, endings or oxygen contents can give very different values."], "caution": "Some of these results are doubtful; see the notes after them.", "substrate": {"formula": "Sr2Si", "space_group": "Pnma", "lattice_lengths_A": [8.091, 5.12, 9.56], "face": "(100)", "cells_in_the_ending": 1, "outer_planes_before_relaxing": "Sr, Sr at 1.1 Å, Si₂ at 1.9 Å, Sr at 2.7 Å", "on_the_relaxed_bare_face": "each element's outermost atom lies at a depth of 0.0 Å for Sr and 1.2 Å for Si", "hse06_gap_eV": 0.79, "r2scan_rvv10_gap_without_spin_orbit_coupling_eV": 0.59, "spin_orbit_coupling_included": true, "bare_ionisation_energy_eV": 2.44, "bare_electron_affinity_eV": 1.65}, "film": {"formula": "Si", "space_group": "Fd-3m", "lattice_lengths_A": [5.431, 5.431, 5.431], "face": "(100)", "cells_in_the_ending": 1, "outer_planes_before_relaxing": "Si, Si at 1.4 Å, Si at 2.7 Å", "note": "The lattice lengths are the unstrained crystal's, and the bare levels the strained film's.", "hse06_gap_eV": 1.12, "r2scan_rvv10_gap_without_spin_orbit_coupling_eV": 0.72, "spin_orbit_coupling_included": false, "bare_ionisation_energy_eV": 5.31, "bare_electron_affinity_eV": 4.2}, "fit": "10 cells of Si(100) on 3 of Sr₂Si(100), with [001] along [011], in 146.9 Å² and 298 atoms; the film is strained by +3.1% and −3.4% in the plane and +0.2% along its normal", "values": {"valence_offset_eV": -0.2, "conduction_offset_eV": 0.12, "work_of_separation_J_per_m2": 2.11, "shortest_distance_across_A": 2.43, "interface_dipole_eV": 2.67, "alignment": "between types I and II, as the two conduction edges are nearly level"}, "standard_errors": {}, "definitions": {"valence_offset_eV": "The film's valence edge less the substrate's.", "conduction_offset_eV": "The film's conduction edge less the substrate's.", "work_of_separation_J_per_m2": "The energy to part the interface into two relaxed slabs, with the film still strained.", "shortest_distance_across_A": "The shortest distance between an atom of the substrate and one of the film.", "interface_dipole_eV": "How far joining raises the film's levels against the substrate's, from where a common vacuum level puts them."}, "search": ["the learned potential PET-MAD, with D3's dispersion, relaxed 32 placings, and has a work of separation of 2.11 J/m² for this one", "Sr₂Si ends, before relaxing and in one cell of its face, in Sr, Sr at 1.1 Å, Si₂ at 1.9 Å, Sr at 2.7 Å", "Si ends, before relaxing and in one cell of its face, in Si, Si at 1.4 Å, Si at 2.7 Å", "the far face of Si, away from the interface, is capped with hydrogen, which the count of atoms includes"], "other_endings": [], "bonding": "shortest distance across 2.43 Å (Si–Si, the film's atom first); contacts within 1.17 times their covalent radii and 0.7 Å of both atoms' shortest: Si–Si 2.7 per nm² at 2.43–2.51 Å, Si–Sr 24.5 per nm² at 2.86–3.55 Å", "structure": {"cell_A": [[5.12, 9.56, 0.0], [-10.241, 9.56, 0.0], [0.0, 0.0, 60.48]], "symbols": "Sr Sr Si Si Sr Sr Sr Sr Si Si Sr Sr Sr Sr Si Si Sr Sr Sr Sr Si Si Sr Sr Sr Sr Si Si Sr Sr Sr Sr Si Si Sr Sr Sr Sr Si Si Sr Sr Sr Sr Si Si Sr Sr Sr Sr Si Si Sr Sr Sr Sr Si Si Sr Sr Sr Sr Si Si Sr Sr Sr Sr Si Si Sr Sr Sr Sr Si Si Sr Sr Sr Sr Si Si Sr Sr Sr Sr Si Si Sr Sr Sr Sr Si Si Sr Sr Sr Sr Si Si Sr Sr Sr Sr Si Si Sr Sr Si Si Si Si Si Si Si Si Si Si Si Si Si Si Si Si Si H H Si Si Si Si Si Si Si Si Si Si Si Si Si Si Si Si Si H H Si Si Si Si Si Si Si Si Si Si Si Si Si Si Si Si Si H H Si Si Si Si Si Si Si Si Si Si Si Si Si Si Si Si Si H H Si Si Si Si Si Si Si Si Si Si Si Si Si Si Si Si Si H H Si Si Si Si Si Si Si Si Si Si Si Si Si Si Si Si Si H H Si Si Si Si Si Si Si Si Si Si Si Si Si Si Si Si Si H H Si Si Si Si Si Si Si Si Si Si Si Si Si Si Si Si Si H H Si Si Si Si Si Si Si Si Si Si Si Si Si Si Si Si Si H H Si Si Si Si Si Si Si Si Si Si Si Si Si Si Si Si Si H H", "substrate_atoms": 108, "positions_from_the_learned_potential_A": [[-3.84, 17.24, 6.56], [-3.84, 13.31, 7.05], [-1.28, 15.39, 7.82], [-3.84, 10.51, 8.24], [-6.4, 8.96, 8.9], [-1.27, 12.66, 9.88], [-3.83, 16.0, 10.23], [-3.84, 10.29, 11.4], [-6.4, 8.58, 12.1], [-3.84, 13.36, 12.16], [-1.28, 15.08, 12.93], [-1.28, 11.24, 14.0], [-3.84, 17.44, 14.31], [-3.84, 13.6, 15.38], [-1.28, 15.32, 16.15], [-3.84, 10.54, 16.21], [-6.4, 8.82, 16.97], [-1.28, 12.66, 18.05], [-3.84, 16.02, 18.36], [-3.84, 10.3, 19.43], [-6.4, 8.58, 20.2], [-3.84, 13.36, 20.25], [-1.28, 15.08, 21.02], [-1.28, 11.24, 22.09], [-3.84, 17.44, 22.4], [-3.84, 13.6, 23.48], [-1.28, 15.32, 24.24], [-3.84, 10.54, 24.3], [-6.43, 8.93, 25.27], [-1.22, 12.45, 26.15], [-3.47, 15.76, 26.69], [-3.82, 10.13, 28.33], [-5.79, 7.81, 28.3], [-3.32, 13.1, 28.37], [-1.67, 15.07, 29.92], [-0.43, 10.85, 29.89], [1.28, 7.68, 6.56], [1.28, 3.75, 7.05], [-6.4, 15.39, 7.82], [-8.96, 10.51, 8.24], [3.84, 8.96, 8.9], [-6.39, 12.66, 9.88], [1.29, 6.44, 10.23], [-8.96, 10.29, 11.4], [3.84, 8.58, 12.1], [1.28, 3.8, 12.16], [-6.4, 15.08, 12.93], [-6.4, 11.24, 14.0], [1.28, 7.88, 14.31], [1.28, 4.04, 15.38], [-6.4, 15.32, 16.15], [-8.96, 10.54, 16.21], [3.84, 8.82, 16.97], [-6.4, 12.66, 18.05], [1.28, 6.46, 18.36], [-8.96, 10.3, 19.43], [3.84, 8.58, 20.2], [1.28, 3.8, 20.25], [-6.4, 15.08, 21.02], [-6.4, 11.24, 22.09], [1.28, 7.88, 22.4], [1.28, 4.04, 23.48], [-6.4, 15.32, 24.24], [-8.96, 10.54, 24.3], [3.97, 8.79, 24.99], [-6.35, 12.59, 26.19], [0.63, 5.76, 27.84], [4.23, 8.08, 28.86], [-6.76, 15.73, 26.58], [-9.34, 10.9, 26.6], [-5.77, 13.92, 29.93], [-7.9, 9.87, 28.93], [-3.84, 7.68, 6.56], [-3.84, 3.75, 7.05], [-1.28, 5.83, 7.82], [1.28, 10.51, 8.24], [-1.28, 8.96, 8.9], [-1.27, 3.1, 9.88], [-3.83, 6.44, 10.23], [1.28, 10.29, 11.4], [-1.28, 8.58, 12.1], [-3.84, 3.8, 12.16], [-1.28, 5.52, 12.93], [-1.28, 1.68, 14.0], [-3.84, 7.88, 14.31], [-3.84, 4.04, 15.38], [-1.28, 5.76, 16.15], [1.28, 10.54, 16.21], [-1.28, 8.82, 16.97], [-1.28, 3.1, 18.05], [-3.84, 6.46, 18.36], [1.28, 10.3, 19.43], [-1.28, 8.58, 20.2], [-3.84, 3.8, 20.25], [-1.28, 5.52, 21.02], [-1.28, 1.68, 22.09], [-3.84, 7.88, 22.4], [-3.84, 4.04, 23.48], [-1.28, 5.76, 24.24], [1.28, 10.54, 24.3], [-1.27, 8.71, 25.19], [-1.66, 3.0, 25.98], [-3.93, 6.32, 26.23], [1.48, 9.74, 27.4], [-1.22, 8.33, 28.31], [1.23, 13.01, 28.32], [-3.3, 6.32, 29.46], [-1.37, 2.5, 29.96], [1.57, 9.59, 52.51], [1.37, 11.58, 51.27], [-1.97, 2.5, 49.86], [3.64, 10.14, 48.55], [1.85, 9.66, 47.15], [1.33, 11.57, 45.83], [-1.99, 2.49, 44.43], [3.64, 10.13, 43.11], [1.85, 9.66, 41.71], [1.33, 11.57, 40.39], [-1.99, 2.49, 38.99], [3.64, 10.13, 37.67], [1.85, 9.66, 36.27], [1.34, 11.58, 34.88], [-1.96, 2.52, 33.5], [3.62, 9.99, 32.41], [2.07, 9.09, 30.86], [0.14, 9.21, 52.66], [2.02, 9.7, 53.92], [-4.06, 16.28, 52.51], [-4.27, 18.27, 51.27], [-7.6, 9.19, 49.86], [-7.11, 7.27, 48.55], [-3.79, 16.35, 47.15], [-4.3, 18.26, 45.83], [-7.63, 9.18, 44.43], [-7.11, 7.27, 43.11], [-3.79, 16.35, 41.71], [-4.3, 18.26, 40.39], [-7.63, 9.18, 38.99], [-7.11, 7.27, 37.67], [-3.79, 16.35, 36.27], [-4.26, 18.26, 35.05], [-7.57, 9.22, 33.72], [-7.1, 7.46, 32.27], [-3.95, 17.03, 30.96], [-5.49, 15.9, 52.66], [-3.62, 16.39, 53.92], [2.6, 5.76, 52.51], [2.39, 7.76, 51.27], [4.18, 8.24, 49.86], [-5.58, 15.88, 48.55], [2.87, 5.83, 47.15], [2.36, 7.74, 45.83], [4.15, 8.22, 44.43], [-5.58, 15.87, 43.11], [2.87, 5.83, 41.71], [2.36, 7.74, 40.39], [4.15, 8.22, 38.99], [-5.58, 15.87, 37.67], [2.87, 5.83, 36.27], [2.32, 7.73, 35.08], [4.12, 8.21, 33.79], [-5.67, 16.08, 32.27], [2.57, 6.61, 30.87], [1.16, 5.39, 52.66], [3.04, 5.88, 53.92], [-0.99, 4.81, 52.51], [-1.19, 6.8, 51.27], [0.59, 7.28, 49.86], [1.08, 5.36, 48.55], [-0.71, 4.88, 47.15], [-1.23, 6.79, 45.83], [0.57, 7.27, 44.43], [1.08, 5.36, 43.11], [-0.71, 4.88, 41.71], [-1.23, 6.79, 40.39], [0.57, 7.27, 38.99], [1.08, 5.36, 37.67], [-0.71, 4.88, 36.27], [-1.33, 6.77, 34.97], [0.54, 7.23, 33.73], [1.06, 5.49, 32.27], [-0.76, 5.49, 30.84], [-2.42, 4.43, 52.66], [-0.55, 4.92, 53.92], [-3.04, 12.45, 52.51], [-3.24, 14.45, 51.27], [-1.45, 14.93, 49.86], [-0.97, 13.01, 48.55], [-2.76, 12.52, 47.15], [-3.27, 14.44, 45.83], [-1.48, 14.91, 44.43], [-0.97, 13.0, 43.11], [-2.76, 12.52, 41.71], [-3.27, 14.44, 40.39], [-1.48, 14.91, 38.99], [-0.97, 13.0, 37.67], [-2.76, 12.52, 36.27], [-3.29, 14.46, 34.88], [-1.49, 14.93, 33.43], [-1.04, 12.95, 32.07], [-2.92, 12.28, 30.62], [-4.47, 12.08, 52.66], [-2.59, 12.57, 53.92], [-6.62, 11.5, 52.51], [-6.83, 13.49, 51.27], [-5.04, 13.97, 49.86], [-4.55, 12.05, 48.55], [-6.35, 11.57, 47.15], [-6.86, 13.48, 45.83], [-5.07, 13.96, 44.43], [-4.55, 12.05, 43.11], [-6.35, 11.57, 41.71], [-6.86, 13.48, 40.39], [-5.07, 13.96, 38.99], [-4.55, 12.05, 37.67], [-6.35, 11.57, 36.27], [-6.88, 13.48, 34.91], [-5.13, 14.01, 33.48], [-4.52, 12.01, 32.27], [-6.1, 10.97, 30.9], [-8.05, 11.12, 52.66], [-6.18, 11.61, 53.92], [0.04, 0.98, 52.51], [-0.17, 2.98, 51.27], [1.62, 3.46, 49.86], [-8.14, 11.1, 48.55], [0.31, 1.05, 47.15], [-0.2, 2.96, 45.83], [1.59, 3.44, 44.43], [-8.14, 11.09, 43.11], [0.31, 1.05, 41.71], [-0.2, 2.96, 40.39], [1.59, 3.44, 38.99], [-8.14, 11.09, 37.67], [0.31, 1.05, 36.27], [-0.17, 2.97, 34.91], [1.6, 3.43, 33.43], [-8.06, 10.95, 32.23], [-9.81, 9.86, 31.11], [3.72, 10.16, 52.66], [0.48, 1.1, 53.92], [-2.01, 8.63, 52.51], [-2.22, 10.62, 51.27], [-0.43, 11.1, 49.86], [0.05, 9.18, 48.55], [-1.74, 8.7, 47.15], [-2.25, 10.61, 45.83], [-0.46, 11.09, 44.43], [0.05, 9.18, 43.11], [-1.74, 8.7, 41.71], [-2.25, 10.61, 40.39], [-0.46, 11.09, 38.99], [0.05, 9.18, 37.67], [-1.74, 8.7, 36.27], [-2.18, 10.61, 34.95], [-0.46, 11.06, 33.45], [0.17, 9.01, 32.27], [-1.33, 7.97, 30.77], [-3.45, 8.25, 52.66], [-1.57, 8.74, 53.92], [-5.6, 7.67, 52.51], [-5.8, 9.67, 51.27], [-4.01, 10.15, 49.86], [-3.53, 8.23, 48.55], [-5.32, 7.74, 47.15], [-5.83, 9.66, 45.83], [-4.04, 10.13, 44.43], [-3.53, 8.22, 43.11], [-5.32, 7.74, 41.71], [-5.83, 9.66, 40.39], [-4.04, 10.13, 38.99], [-3.53, 8.22, 37.67], [-5.32, 7.74, 36.27], [-5.72, 9.67, 34.99], [-3.94, 10.11, 33.53], [-3.46, 8.28, 32.02], [-5.53, 8.49, 30.71], [-7.03, 7.3, 52.66], [-5.15, 7.79, 53.92], [0.55, 13.41, 52.51], [-4.78, 5.84, 51.27], [-2.99, 6.32, 49.86], [-2.51, 4.4, 48.55], [0.82, 13.48, 47.15], [-4.81, 5.83, 45.83], [-3.02, 6.31, 44.43], [-2.51, 4.4, 43.11], [0.82, 13.48, 41.71], [-4.81, 5.83, 40.39], [-3.02, 6.31, 38.99], [-2.51, 4.4, 37.67], [0.82, 13.48, 36.27], [-4.86, 5.83, 34.92], [-3.12, 6.37, 33.49], [-2.5, 4.49, 32.19], [0.89, 13.39, 30.74], [-0.89, 13.03, 52.66], [-4.13, 3.96, 53.92]], "relaxed_positions_A": [[-3.84, 17.24, 6.56], [-3.84, 13.31, 7.05], [-1.28, 15.39, 7.82], [-3.84, 10.51, 8.24], [-6.4, 8.96, 8.9], [-1.27, 12.66, 9.88], [-3.83, 16.0, 10.23], [-3.84, 10.29, 11.4], [-6.4, 8.58, 12.1], [-3.84, 13.36, 12.16], [-1.28, 15.08, 12.93], [-1.28, 11.24, 14.0], [-3.84, 17.44, 14.31], [-3.84, 13.6, 15.38], [-1.28, 15.32, 16.15], [-3.84, 10.54, 16.21], [-6.4, 8.82, 16.97], [-1.28, 12.66, 18.05], [-3.84, 16.02, 18.36], [-3.84, 10.3, 19.43], [-6.4, 8.58, 20.2], [-3.84, 13.36, 20.25], [-1.28, 15.08, 21.02], [-1.28, 11.24, 22.09], [-3.84, 17.44, 22.4], [-3.84, 13.6, 23.48], [-1.28, 15.32, 24.24], [-3.84, 10.54, 24.3], [-6.47, 8.93, 25.33], [-1.19, 12.48, 26.18], [-3.49, 15.79, 26.7], [-3.8, 10.15, 28.27], [-5.78, 7.82, 28.34], [-3.32, 13.12, 28.39], [-1.72, 15.1, 29.97], [-0.41, 10.84, 29.96], [1.28, 7.68, 6.56], [1.28, 3.75, 7.05], [-6.4, 15.39, 7.82], [-8.96, 10.51, 8.24], [3.84, 8.96, 8.9], [-6.39, 12.66, 9.88], [1.29, 6.44, 10.23], [-8.96, 10.29, 11.4], [3.84, 8.58, 12.1], [1.28, 3.8, 12.16], [-6.4, 15.08, 12.93], [-6.4, 11.24, 14.0], [1.28, 7.88, 14.31], [1.28, 4.04, 15.38], [-6.4, 15.32, 16.15], [-8.96, 10.54, 16.21], [3.84, 8.82, 16.97], [-6.4, 12.66, 18.05], [1.28, 6.46, 18.36], [-8.96, 10.3, 19.43], [3.84, 8.58, 20.2], [1.28, 3.8, 20.25], [-6.4, 15.08, 21.02], [-6.4, 11.24, 22.09], [1.28, 7.88, 22.4], [1.28, 4.04, 23.48], [-6.4, 15.32, 24.24], [-8.96, 10.54, 24.3], [3.96, 8.74, 24.95], [-6.4, 12.58, 26.21], [0.69, 5.82, 27.97], [4.29, 8.13, 28.84], [-6.75, 15.72, 26.63], [-9.33, 10.66, 26.63], [-5.76, 13.96, 29.92], [-7.89, 9.9, 29.02], [-3.84, 7.68, 6.56], [-3.84, 3.75, 7.05], [-1.28, 5.83, 7.82], [1.28, 10.51, 8.24], [-1.28, 8.96, 8.9], [-1.27, 3.1, 9.88], [-3.83, 6.44, 10.23], [1.28, 10.29, 11.4], [-1.28, 8.58, 12.1], [-3.84, 3.8, 12.16], [-1.28, 5.52, 12.93], [-1.28, 1.68, 14.0], [-3.84, 7.88, 14.31], [-3.84, 4.04, 15.38], [-1.28, 5.76, 16.15], [1.28, 10.54, 16.21], [-1.28, 8.82, 16.97], [-1.28, 3.1, 18.05], [-3.84, 6.46, 18.36], [1.28, 10.3, 19.43], [-1.28, 8.58, 20.2], [-3.84, 3.8, 20.25], [-1.28, 5.52, 21.02], [-1.28, 1.68, 22.09], [-3.84, 7.88, 22.4], [-3.84, 4.04, 23.48], [-1.28, 5.76, 24.24], [1.28, 10.54, 24.3], [-1.27, 8.7, 25.24], [-1.57, 2.99, 26.04], [-3.96, 6.31, 26.23], [1.49, 9.76, 27.39], [-1.19, 8.36, 28.36], [1.29, 12.97, 28.34], [-3.3, 6.33, 29.46], [-1.37, 2.48, 30.04], [1.58, 9.6, 52.56], [1.37, 11.59, 51.31], [-1.96, 2.51, 49.91], [3.65, 10.15, 48.6], [1.86, 9.67, 47.19], [1.34, 11.58, 45.88], [-1.98, 2.5, 44.47], [3.65, 10.15, 43.16], [1.86, 9.67, 41.75], [1.34, 11.58, 40.44], [-1.98, 2.5, 39.03], [3.65, 10.15, 37.72], [1.86, 9.67, 36.31], [1.34, 11.59, 34.92], [-1.95, 2.54, 33.54], [3.61, 10.0, 32.46], [2.09, 9.07, 30.9], [0.15, 9.22, 52.7], [2.02, 9.71, 53.97], [-4.05, 16.29, 52.56], [-4.26, 18.29, 51.31], [-7.59, 9.2, 49.91], [-7.1, 7.29, 48.6], [-3.78, 16.36, 47.19], [-4.29, 18.27, 45.88], [-7.62, 9.19, 44.47], [-7.1, 7.28, 43.16], [-3.78, 16.36, 41.75], [-4.29, 18.27, 40.44], [-7.62, 9.19, 39.03], [-7.1, 7.28, 37.72], [-3.78, 16.36, 36.31], [-4.25, 18.28, 35.09], [-7.57, 9.25, 33.76], [-7.08, 7.49, 32.31], [-3.96, 17.05, 31.03], [-5.49, 15.91, 52.7], [-3.61, 16.41, 53.97], [2.6, 5.78, 52.56], [2.4, 7.77, 51.31], [4.19, 8.25, 49.91], [-5.57, 15.89, 48.6], [2.88, 5.85, 47.19], [2.37, 7.76, 45.88], [4.16, 8.24, 44.47], [-5.57, 15.88, 43.16], [2.88, 5.85, 41.75], [2.37, 7.76, 40.44], [4.16, 8.24, 39.03], [-5.57, 15.88, 37.72], [2.88, 5.85, 36.31], [2.33, 7.74, 35.13], [4.14, 8.22, 33.84], [-5.67, 16.08, 32.33], [2.61, 6.64, 30.93], [1.17, 5.4, 52.7], [3.05, 5.89, 53.97], [-0.98, 4.82, 52.56], [-1.19, 6.81, 51.31], [0.6, 7.29, 49.91], [1.09, 5.37, 48.6], [-0.7, 4.89, 47.19], [-1.22, 6.8, 45.88], [0.58, 7.28, 44.47], [1.09, 5.37, 43.16], [-0.7, 4.89, 41.75], [-1.22, 6.8, 40.44], [0.58, 7.28, 39.03], [1.09, 5.37, 37.72], [-0.7, 4.89, 36.31], [-1.32, 6.79, 35.01], [0.56, 7.22, 33.77], [1.09, 5.49, 32.31], [-0.76, 5.5, 30.91], [-2.41, 4.44, 52.7], [-0.54, 4.93, 53.97], [-3.03, 12.47, 52.56], [-3.23, 14.46, 51.31], [-1.45, 14.94, 49.91], [-0.96, 13.02, 48.6], [-2.75, 12.54, 47.19], [-3.26, 14.45, 45.88], [-1.47, 14.93, 44.47], [-0.96, 13.02, 43.16], [-2.75, 12.54, 41.75], [-3.26, 14.45, 40.44], [-1.47, 14.93, 39.03], [-0.96, 13.02, 37.72], [-2.75, 12.54, 36.31], [-3.28, 14.46, 34.92], [-1.48, 14.94, 33.46], [-1.04, 12.96, 32.09], [-2.91, 12.25, 30.62], [-4.46, 12.09, 52.7], [-2.58, 12.58, 53.97], [-6.61, 11.51, 52.56], [-6.82, 13.51, 51.31], [-5.03, 13.98, 49.91], [-4.54, 12.06, 48.6], [-6.34, 11.58, 47.19], [-6.85, 13.49, 45.88], [-5.06, 13.97, 44.47], [-4.54, 12.06, 43.16], [-6.34, 11.58, 41.75], [-6.85, 13.49, 40.44], [-5.06, 13.97, 39.03], [-4.54, 12.06, 37.72], [-6.34, 11.58, 36.31], [-6.87, 13.5, 34.96], [-5.12, 14.02, 33.52], [-4.5, 12.04, 32.3], [-6.07, 10.97, 30.96], [-8.05, 11.13, 52.7], [-6.17, 11.63, 53.97], [0.04, 1.0, 52.56], [-0.16, 2.99, 51.31], [1.63, 3.47, 49.91], [-8.13, 11.11, 48.6], [0.32, 1.07, 47.19], [-0.19, 2.98, 45.88], [1.6, 3.46, 44.47], [-8.13, 11.1, 43.16], [0.32, 1.07, 41.75], [-0.19, 2.98, 40.44], [1.6, 3.46, 39.03], [-8.13, 11.1, 37.72], [0.32, 1.07, 36.31], [-0.16, 2.98, 34.95], [1.62, 3.45, 33.47], [-8.05, 10.98, 32.27], [-9.81, 9.85, 31.19], [3.73, 10.18, 52.7], [0.49, 1.11, 53.97], [-2.0, 8.64, 52.56], [-2.21, 10.64, 51.31], [-0.42, 11.12, 49.91], [0.06, 9.2, 48.6], [-1.73, 8.71, 47.19], [-2.24, 10.63, 45.88], [-0.45, 11.1, 44.47], [0.06, 9.19, 43.16], [-1.73, 8.71, 41.75], [-2.24, 10.63, 40.44], [-0.45, 11.1, 39.03], [0.06, 9.19, 37.72], [-1.73, 8.71, 36.31], [-2.18, 10.62, 34.99], [-0.45, 11.06, 33.48], [0.19, 9.01, 32.32], [-1.31, 7.96, 30.81], [-3.44, 8.27, 52.7], [-1.56, 8.76, 53.97], [-5.59, 7.69, 52.56], [-5.79, 9.68, 51.31], [-4.01, 10.16, 49.91], [-3.52, 8.24, 48.6], [-5.31, 7.76, 47.19], [-5.82, 9.67, 45.88], [-4.03, 10.15, 44.47], [-3.52, 8.24, 43.16], [-5.31, 7.76, 41.75], [-5.82, 9.67, 40.44], [-4.03, 10.15, 39.03], [-3.52, 8.24, 37.72], [-5.31, 7.76, 36.31], [-5.72, 9.68, 35.03], [-3.93, 10.13, 33.56], [-3.44, 8.3, 32.05], [-5.51, 8.51, 30.73], [-7.02, 7.31, 52.7], [-5.14, 7.8, 53.97], [0.56, 13.42, 52.56], [-4.77, 5.86, 51.31], [-2.98, 6.34, 49.91], [-2.5, 4.42, 48.6], [0.83, 13.49, 47.19], [-4.8, 5.85, 45.88], [-3.01, 6.32, 44.47], [-2.5, 4.41, 43.16], [0.83, 13.49, 41.75], [-4.8, 5.85, 40.44], [-3.01, 6.32, 39.03], [-2.5, 4.41, 37.72], [0.83, 13.49, 36.31], [-4.85, 5.84, 34.96], [-3.11, 6.38, 33.53], [-2.52, 4.49, 32.22], [0.87, 13.44, 30.74], [-0.88, 13.05, 52.7], [-4.12, 3.98, 53.97]], "largest_force_eV_per_A": 0.063}, "notes_on_the_results": {"warnings": ["Alone, the slab of Si has states deep in its gap, as a face that isn't fully reconstructed does. Its bare levels, the dipole and the work may therefore be far from a real surface's, and so may the line-up where the crystals hardly bond.", "The joined cell has rearranged, moving an atom of Sr in Sr₂Si by 3.3 Å, and another search could end elsewhere.", "The crystals have begun to react or mix, and the values include that. These atoms have lost at least half of their shortest bonds to their own crystal, and are bonded to the other: 1 Sr of Sr₂Si (from Si to Si).", "Alone, the slab of Si has rearranged, moving an atom of Si by 1.3 Å. Its bare levels are that slab's, and the work is measured against it."]}, "run_times": ["structure search with the learned potential PET-MAD and D3 (298 atoms): 1,157 s on 16 vCPUs (AMD EPYC).", "r²SCAN+rVV10 potentials and edges of a bulk crystal in our DFT code, 2 runs (2 to 12 atoms): 5 to 6 s each on 16 vCPUs (AMD EPYC, Intel Xeon).", "HSE06 band edges of a bulk crystal in our DFT code, 2 runs (2 to 12 atoms): 6 to 10 s each on 16 vCPUs (AMD EPYC, Intel Xeon).", "r²SCAN+rVV10 relaxation of a slab in our DFT code, 3 runs (108 to 298 atoms): 164 to 1,215 s each on 16 vCPUs (AMD EPYC).", "r²SCAN+rVV10 single point of a slab in our DFT code, 3 runs (108 to 298 atoms): 87 to 400 s each on 16 vCPUs (AMD EPYC)."]}